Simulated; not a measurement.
{"property": "energy of slip along a plane", "host": "Si", "host_structure": "diamond-cubic", "slip": "slip by 1/2[1 -1 0] on (1 1 1), in the shuffle set", "condition": "+2% of biaxial strain", "series": ["The slip by 1/2[1 -1 0] on (1 1 1), in the shuffle set in diamond-cubic Si, by biaxial strain"], "definition": "It's the generalised stacking-fault energy: the excess over the perfect crystal, for each unit of area, as the crystal above a plane slips on that below. Its highest value is the unstable fault energy, and isn't a dislocation's Peierls barrier. On the straight path the atoms and the cell relax only along the normal. Its second half mirrors its first. On the free path they also relax sideways, at right angles to the vector. No atom relaxes along the vector, and the plane keeps its smallest cell, so a lower route may exist. The strain lies in the fault's plane, and the crystal is free along the normal.", "method": "r²SCAN, with plane waves and PAW, in a leaning periodic cell of 14 atoms with no vacuum, and one slip plane in its 22 Å. The learned potential PET-MAD mapped 143 shifts, up to 1.4 Å to either side of the straight path, in the unstrained neutral crystal. Its lowest route gave the free path's starts. The plane waves faded out smoothly about a cutoff of 300 eV, with Gaussian smearing of 0.05 eV, and energies are taken to zero width. It was relaxed on 7×7×1 k-points, and its energy is on 12×12×1. The DFT code's search for lower electronic states ran on each final structure, and included magnetic ones. HSE06, PBEsol and LDA repeated the highest points as single points on r²SCAN's structures, at 300, 300 and 300 eV. The structures were scaled by 0.998 for PBEsol and 0.992 for LDA, which brings the pure host to that functional's own volume. HSE06 took the coarser mesh, and its energies add r²SCAN's change from that to the finer one. There is no spin–orbit coupling, and no vibration or temperature. Neighbours are listed out to 2.88 Å, or to 1.22 times the nearest one's distance if that is more.", "known_errors": "The energy of slip hasn't been checked against measurements. Cells half as long again moved six curves' tops by 0.3% on average. A search on a wider grid, with about four times the points, found no lower unbroken path for any of 20 curves drawn at random. The effect of strain or of carriers hasn't been checked against measurements.", "doubts": ["Some of these results are doubtful; see the notes after them."], "geometry_r2SCAN": {"vector_in_the_printed_cells_ang": [1.963, -3.401, 0.0], "its_length_ang": 3.927, "gap_between_the_atomic_planes_ang": 2.36}, "straight_path": {"highest_energy_mJ_per_m2": {"r2SCAN": 1894, "HSE06": 1988, "PBEsol": 1521, "LDA": 1555}, "agreement": "The methods agree on the sign. They span 467, or 27% of their mean size.", "its_share_of_the_vector": 0.5, "steepest_slope_r2SCAN_GPa": 16.68, "curve_r2SCAN": {"share_of_the_vector": [0.071, 0.143, 0.214, 0.286, 0.357, 0.429, 0.5], "energy_mJ_per_m2": [55.9, 225, 506, 896, 1355, 1740, 1894], "restoring_stress_GPa": [3.99, 8.04, 12.04, 15.55, 16.11, 10.3, 0.0], "expansion_along_the_normal_ang": [0.0, -0.01, -0.02, -0.04, -0.06, -0.06, -0.15], "gap_on_the_mesh_eV": [0.98, 0.88, 0.59, 0.24, 0.0, 0.0, 0.0], "shortest_distance_across_the_plane_ang": ["Si–Si 2.37", "Si–Si 2.39", "Si–Si 2.43", "Si–Si 2.49", "Si–Si 2.60", "Si–Si 2.76", "Si–Si 2.90"]}, "at_the_highest_point_r2SCAN": {"on_the_coarser_mesh_mJ_per_m2": 1914, "nearest_inequivalent_atoms": [{"element": "Si", "height_ang": -4.98, "neighbours_ang": "1 Si at 2.362, 3 Si at 2.388", "bader_charge_e": 0.0}, {"element": "Si", "height_ang": -4.23, "neighbours_ang": "1 Si at 2.374, 3 Si at 2.388", "bader_charge_e": -0.01}, {"element": "Si", "height_ang": -1.86, "neighbours_ang": "1 Si at 2.374, 3 Si at 2.402", "bader_charge_e": 0.08}, {"element": "Si", "height_ang": -1.07, "neighbours_ang": "3 Si at 2.402, 2 Si at 2.902", "bader_charge_e": -0.08}], "cell_ang": [[3.927, 0.0, 0.0], [1.963, 3.401, 0.0], [-0.982, -0.567, 21.683]], "atoms_ang": ["Si 1.963 1.134 1.264", "Si 3.927 2.267 2.022", "Si 3.927 2.267 4.384", "Si 0.000 0.000 5.132", "Si 0.000 0.000 7.506", "Si 1.963 1.134 8.299", "Si 4.909 2.834 10.435", "Si 0.982 0.567 11.228", "Si 0.982 0.567 13.602", "Si 2.945 1.700 14.350", "Si 2.945 1.700 16.712", "Si 4.909 2.834 17.469", "Si 4.909 2.834 19.828", "Si 0.982 0.567 20.588"]}}, "free_path": {"highest_energy_mJ_per_m2": {"r2SCAN": 1825, "HSE06": 1911, "PBEsol": 1478, "LDA": 1507}, "agreement": "The methods agree on the sign. They span 433, or 26% of their mean size.", "its_share_of_the_vector": 0.5, "curve_r2SCAN": {"share_of_the_vector": [0.071, 0.143, 0.214, 0.286, 0.357, 0.429, 0.5, 0.571, 0.643, 0.714, 0.786, 0.857, 0.929], "energy_mJ_per_m2": [55.8, 224, 503, 886, 1331, 1690, 1825, 1690, 1331, 886, 503, 224, 55.8], "restoring_stress_GPa": [3.99, 7.99, 11.9, 15.24, 15.17, 9.54, 0.0, -9.54, -15.17, -15.24, -11.9, -7.99, -3.99], "expansion_along_the_normal_ang": [0.0, -0.01, -0.03, -0.05, -0.08, -0.09, -0.07, -0.09, -0.08, -0.05, -0.03, -0.01, 0.0], "move_to_the_side_ang": [-0.01, -0.04, -0.08, -0.15, -0.26, -0.39, -0.46, -0.39, -0.26, -0.15, -0.08, -0.04, -0.01], "gap_on_the_mesh_eV": [0.98, 0.87, 0.57, 0.2, 0.0, 0.0, 0.0, 0.0, 0.0, 0.2, 0.57, 0.87, 0.98], "shortest_distance_across_the_plane_ang": ["Si–Si 2.37", "Si–Si 2.39", "Si–Si 2.42", "Si–Si 2.49", "Si–Si 2.58", "Si–Si 2.74", "Si–Si 2.94", "Si–Si 2.74", "Si–Si 2.58", "Si–Si 2.49", "Si–Si 2.42", "Si–Si 2.39", "Si–Si 2.37"]}, "at_the_highest_point_r2SCAN": {"on_the_coarser_mesh_mJ_per_m2": 1854, "nearest_inequivalent_atoms": [{"element": "Si", "height_ang": -5.02, "neighbours_ang": "1 Si at 2.362, 3 Si at 2.389", "bader_charge_e": 0.0}, {"element": "Si", "height_ang": -4.27, "neighbours_ang": "1 Si at 2.370, 3 Si at 2.389", "bader_charge_e": -0.01}, {"element": "Si", "height_ang": -1.9, "neighbours_ang": "1 Si at 2.370, 1 Si at 2.378, 2 Si at 2.421", "bader_charge_e": 0.08}, {"element": "Si", "height_ang": -1.09, "neighbours_ang": "1 Si at 2.378, 2 Si at 2.421", "bader_charge_e": -0.07}], "cell_ang": [[3.927, 0.0, 0.0], [1.963, 3.401, 0.0], [-1.376, -0.794, 21.757]], "atoms_ang": ["Si 2.051 1.184 1.219", "Si 4.014 2.318 1.977", "Si 4.025 2.324 4.339", "Si 0.098 0.056 5.092", "Si -0.010 -0.006 7.458", "Si 1.928 1.113 8.265", "Si 4.730 2.731 10.452", "Si 0.777 0.449 11.258", "Si 0.670 0.387 13.625", "Si 2.632 1.520 14.378", "Si 2.643 1.526 16.740", "Si 4.606 2.659 17.498", "Si 4.604 2.658 19.858", "Si 0.677 0.391 20.617"]}}, "perfect_crystal_r2SCAN": {"space_group": "Fd-3m (227)", "unstrained_cell_to_which_the_indices_refer": {"a_ang": 5.444, "b_ang": 5.444, "c_ang": 5.444, "alpha": 90.0, "beta": 90.0, "gamma": 90.0}, "bulk_modulus_at_fixed_shape_and_sites_GPa": 97, "unstrained_gap_eV": 0.77, "stress_xx_yy_zz_GPa_tension_positive": [4.3, 4.3, 0.0], "atoms": [{"element": "Si", "neighbours_ang": "1 Si at 2.360, 3 Si at 2.391", "bader_charge_e": 0.0}]}, "notes_on_the_results": {"doubts": ["In HSE06 the DFT code warned of small_band_overlap. That is a numerical caution on a cell with little or no gap, and not a finding."]}, "run_times": ["r²SCAN relaxation of the perfect crystal, in the DFT code (2 atoms): 6 s on 8 vCPUs (AMD EPYC).", "a search of paths of slip on the learned potential PET-MAD (8 atoms): 26 s on 16 vCPUs (AMD EPYC).", "r²SCAN single points of the perfect crystal, in the DFT code (14 atoms): 20 s on 8 vCPUs (AMD EPYC).", "r²SCAN relaxations and single points along a slip, in the DFT code, 3 runs (14 atoms): 24 to 181 s each on 16 vCPUs (AMD EPYC).", "HSE06 single points on r²SCAN's structures, in the DFT code (14 atoms): 18 s on one H100.", "PBEsol search for the perfect crystal's volume, in the DFT code (2 atoms): 4 s on 8 vCPUs (AMD EPYC).", "PBEsol single points on r²SCAN's structures, in the DFT code (14 atoms): 14 s on 16 vCPUs (AMD EPYC).", "LDA search for the perfect crystal's volume, in the DFT code (2 atoms): 4 s on 8 vCPUs (AMD EPYC).", "LDA single points on r²SCAN's structures, in the DFT code (14 atoms): 13 s on 16 vCPUs (AMD EPYC)."]}